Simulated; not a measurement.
{"reaction": "Pt(CH3)2(CO)2 + NH2 → Pt(CH2)(CH3)(CO)2 + NH3", "what": "Abstraction in the gas: NH2 takes H from C.", "about": "One reaction of two uncharged molecules in the gas. The first is a precursor for atomic layer or chemical vapour deposition, a fragment of one or the product of its earlier exchanges, and the other a co-reactant, etchant, by-product or radical that it may meet. Such reactions run where doses overlap, and are only analogues of those on a surface. The reaction was listed by rule, so the same pair may react faster in another way, and its molecules may never have been made. Each is taken as a monomer, though some, such as BH3 and many of Al's, dimerise. Formulas show which atoms are joined, and no multiple bonds.", "method": {"program": "PySCF 2.15.1, in Gaussian basis sets with density fitting. Elements beyond Kr have scalar-relativistic core potentials, and lighter ones no relativity.", "search": "The learned potential OrbMol-v2 searched each molecule's shapes, conformers and spins. It sought the path from random guesses with the bonds half made, and by drawing the free molecules together, and followed each saddle down on both sides. Isomers of one complex are taken to interconvert freely.", "structures": "The lowest few forms of each molecule and the lowest path's saddles were relaxed in ωB97X-D3(BJ), in def2-TZVP with def2-SVP on C and H. So were that path's intermediates, and the reactants' complex and the deepest one where the potential binds them by over 34 kJ/mol, in one whole spin. That functional also gave the harmonic vibrations (by finite differences), the dipoles, the Mayer bond orders and the Hirshfeld charges, whose free atoms are spherical, spin-restricted Hartree–Fock ones.", "energies": "Single points on those structures in def2-TZVPD, with no counterpoise correction. ωB97M-V is the main method, and each molecule has the spin that is lowest in it. Open shells are unrestricted, and so is a singlet saddle, pair's complex or molecule with a partly filled d shell, where ωB97X-D3(BJ) finds that lower. Those states were tested for stability only in that functional, from which the others start. The d⁰ molecules of Cr, Ru and Os were tested too, unless a doubt says otherwise, but are taken as open shells only where all four functionals prefer that by 8 kJ/mol or more, since exact exchange favours it. Other singlet molecules are restricted and untested. r²SCAN has no exact exchange, and usually puts barriers too low. Spin–orbit coupling is left out, but for the levels of free O, OH and halogen atoms, which are from separate first-order PBE0 runs in our DFT code.", "CCSD(T)": "On restricted Hartree–Fock orbitals with a frozen core, in def2-TZVPP, plus MP2's change on going to def2-QZVPP. It isn't extrapolated to a complete basis. Transition metals' outer s and p shells, and the d shells of Ga to Br and In to I, are correlated in these valence bases with no counterpoise correction, which overbinds their saddles and complexes (by up to 26 kJ/mol, or 39%, in a few tests in MP2).", "thermal_terms": "Ideal gases at 1 bar, of rigid rotors with unscaled harmonic vibrations, each in one conformer. The entropy of modes under about 100 cm⁻¹ is damped by Grimme's formula. All the methods share these terms.", "rates": "Transition-state theory from the free reactants over each saddle, with Eckart's tunnelling. That is in series with their meeting, as hard spheres 5 Å across, and with the products' parting, by detailed balance with such a meeting (or for a single product, with its falling apart at kT/h). They're forward rates, in the limit of high pressure, with any complex in a steady state. An error of 10 kJ/mol changes one eightfold at 300 °C. The shared entropies' error can be tenfold too, and isn't in the spread."}, "known_errors": ["Against measurements on small molecules, ωB97M-V missed three of our five marks. Its reaction enthalpies are off by 7 kJ/mol on average (8%) in 27 cases with no transition metal, which passed, and by 20 (24%) in 14 with one, which missed. Its 16 rates of abstraction are off threefold on average, which passed. Its 12 other rates are off twentyfold, and their changes between like cases by 106%, which missed. The worst are its only two of transition metals: Ti(NMe2)4 with NH3 is ten million times too slow, for no known reason, and Fe(CO)4 with H2, which changes spin, 20,000 times too fast. Its 20 activation energies are off by 7 kJ/mol (42%), which missed. In that order CCSD(T), which lacks that Ti case, is off by 6%, 16%, elevenfold, eightfold and 21%. Four more cases have no calculated rate. Nearly all the rates are of silanes and germanes, and none is of Mo, W, Ru, Rh or Ir, nor of an exchange between centres, a silylation, an addition to an oxo or a transfer of O.", "In 47 random cases with a rate, most of them small, a separate search from other random starts gave one over ten times higher in 1 (2%), by 300,000 times, and over ten times lower in 2.", "DFT refines only the potential's lowest saddle for a stage, unless that fails. "], "molecules": {"Pt(CH3)2(CO)2": {"spin": "singlet", "reacting_bonds": ["C–H 1.10 Å, order 0.95"], "charges_e": ["Pt +0.27", "C -0.26"], "dipole_D": 1.46, "symmetry_number": 2}, "NH2": {"spin": "doublet", "dipole_D": 1.95, "symmetry_number": 2}, "Pt(CH2)(CH3)(CO)2": {"spin": "doublet", "charges_e": ["Pt +0.25"], "dipole_D": 1.41, "symmetry_number": 1}, "NH3": {"spin": "singlet", "reacting_bonds": ["N–H 1.01 Å, order 1.00"], "charges_e": ["N -0.33"], "dipole_D": 1.7, "symmetry_number": 3}}, "reaction_enthalpy_at_298_K_kJ_mol": {"ωB97M-V": -38.3, "PW6B95-D3(BJ)": -39.7, "PBE0-D3(BJ)": -40.5, "r²SCAN-D4": -43.0, "CCSD(T)": -39.7, "range": "4.7 kJ/mol, 12% of their mean size", "signs": "agree"}, "of_which_zero_point_kJ_mol": 5.7, "reaction_entropy_at_298_K_J_mol_K": -3.0, "ωB97M-V_reaction_free_energy_at_1_bar_kJ_mol": {"100 °C": -37.5, "200 °C": -37.6, "300 °C": -37.8, "400 °C": -38.0}, "paths": [{"whole_spin": "doublet", "tries": 224, "path": "The lowest found. A lower one may exist.", "stages": [{"saddle_between": "the reactants' complex and the products' complex, by descents on the potential, whose saddle is like this one", "imaginary_mode_cm-1": "1728i", "enthalpy_over_the_free_reactants_at_298_K_kJ_mol": {"ωB97M-V": 26.5, "PW6B95-D3(BJ)": 18.5, "PBE0-D3(BJ)": 11.8, "r²SCAN-D4": 6.4, "range": "20.1 kJ/mol, 127% of their mean size", "signs": "agree"}, "of_which_zero_point_kJ_mol": -2.1, "entropy_at_298_K_J_mol_K": -139.5, "parting": ["C–H 1.28 Å, order 0.59"], "forming": ["N–H 1.32 Å, order 0.47"], "charge_on_the_first_reactants_atoms_e": 0.08, "spin_on_them": 0.46, "structure_Å": "Pt 0.00 0.00 0.00; C 1.65 -0.79 0.95; H 2.28 -1.46 0.35; H 2.27 -0.05 1.48; H 1.17 -1.47 1.91; C 0.95 -0.60 -1.75; H 1.97 -0.18 -1.77; H 1.04 -1.70 -1.74; H 0.44 -0.31 -2.68; C -1.45 0.68 -1.10; O -2.25 1.07 -1.79; C -0.72 0.48 1.77; O -1.12 0.78 2.78; N 0.67 -2.18 2.91; H 1.53 -2.38 3.43; H 0.49 -3.05 2.40"}], "lowest_complexes_found": [{"what": "the reactants' complex", "enthalpy_over_the_free_reactants_at_298_K_kJ_mol": {"ωB97M-V": 0.3, "PW6B95-D3(BJ)": 0.2, "PBE0-D3(BJ)": 0.0, "r²SCAN-D4": 0.0, "range": "0.3 kJ/mol, of values near zero", "signs": "too near zero to tell"}, "entropy_at_298_K_J_mol_K": -92.4, "parting": ["C–H 1.10 Å, order 0.95"], "forming": ["N–H 2.70 Å, order 0.00"], "charge_on_the_first_reactants_atoms_e": 0.01, "spin_on_them": 0.02}]}], "rates": {"°C": [100, 200, 300, 400], "log10_rate_constant_cm3_per_molecule_and_s": {"ωB97M-V": [-16.6, -16.0, -15.5, -15.1], "PW6B95-D3(BJ)": [-15.6, -15.1, -14.8, -14.5], "PBE0-D3(BJ)": [-14.7, -14.5, -14.2, -14.0], "r²SCAN-D4": [-14.1, -13.9, -13.8, -13.6], "range": [2.5, 2.1, 1.7, 1.5]}, "ωB97M-V_log10_chance_per_collision": [-7.3, -6.8, -6.4, -6.0], "ωB97M-V_limited_at_300_°C_by": "a saddle", "ωB97M-V_tunnelling_factor_at_the_highest_saddle": [7.2, 3.4, 2.3, 1.8]}, "run_times": ["search over shapes, conformers and spins, with the learned potential OrbMol-v2, 4 runs (3 to 13 atoms): 9 to 45 s each on 4 vCPUs (AMD EPYC).", "ωB97X-D3(BJ) relaxations and vibrations, and single points in four functionals, in PySCF, 2 runs (12 to 13 atoms): 477 to 703 s each on 8 vCPUs (AMD EPYC).", "ωB97X-D3(BJ) relaxations and vibrations, and single points in four functionals, in PySCF, 2 runs (3 to 4 atoms): 12 to 16 s each on 4 vCPUs (AMD EPYC).", "search for a reaction's path, with the learned potential OrbMol-v2, 2 runs (16 atoms): 341 to 343 s each on 16 vCPUs (AMD EPYC, Intel Xeon).", "ωB97X-D3(BJ) saddle search and vibrations, and single points in four functionals, in PySCF (16 atoms): 893 s on 8 vCPUs (AMD EPYC).", "ωB97X-D3(BJ) relaxation of a complex, its vibrations, and single points in four functionals, in PySCF (16 atoms): 2,037 s on 8 vCPUs (AMD EPYC).", "CCSD(T) in a triple-zeta basis, and MP2 in that and a quadruple-zeta one, in PySCF (13 atoms): 2,012 s on 16 vCPUs (Intel Xeon).", "CCSD(T) in a triple-zeta basis, and MP2 in that and a quadruple-zeta one, in PySCF, 2 runs (3 to 4 atoms): 8 to 11 s each on 4 vCPUs (AMD EPYC).", "CCSD(T) in a triple-zeta basis, and MP2 in that and a quadruple-zeta one, in PySCF (12 atoms): 5,492 s on 32 vCPUs (Intel Xeon)."]}